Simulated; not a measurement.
{"capacitor": "A film of polar (Pca2₁) Hf₀.₅Zr₀.₅O₂ (001), 8 cation planes thick, at the polar bulk's lattice, between Ta(110) electrodes, polarised upwards, with one O moved from the film's outermost layer into the electrode at the bottom face", "model": "It's a periodic stack at 0 K, which starts as one domain with abrupt, coherent interfaces, though the search may move their outermost anions. One slab of the electrode joins the film's top to the next image's bottom, which shorts the capacitor. The cell's area is 79.2 Å², each plane has 6 of the film's cations, and the electrodes are strained onto it. The alloy is one ordered arrangement, with the same composition in every layer, so its gap can differ from a random alloy's. Unless a change is named, the film starts stoichiometric, with each face ending in half of a plane of O, one for each outermost cation. Polarisation is counted from the cubic fluorite's, with every O kept between its two planes of cations.", "method": "Plane-wave PAW DFT in VASP 6.6.1 at 520 eV, with 2 irreducible k-points, Gaussian smearing of 0.15 eV and no spin. For each face the learned potential PET-MAD proposed structures, from a basin-hopping search of the registry and the outermost atoms' places, at one orientation of the electrode. Where it found several low ones, they were ranked by three DFT steps each, in a film of 6 cation planes whose middle was held as in the bulk. The whole stack's atoms and its third cell vector were then relaxed in r²SCAN+rVV10, with PET-MAD proposing the steps. Every other method is a single point on that structure. In that relaxed stack PET-MAD tried 18 anions to take and 24 places for the atom. After three DFT steps its best starts had 0.00 eV and 0.58 eV over the one that was relaxed in r²SCAN+rVV10, as a neutral cell. The defect repeats every 79 Å² (1.3×10¹⁴ cm⁻²), with its nearest image 5.2 Å away. A defect can trade electrons with the electrodes, and a charged one is then a sheet of charge, which can cost more than a dilute one would. No atom enters or leaves the cell. Where atoms took each other's sites, the defect is given where it ended. The emptied site is carried with the cation planes beside it. The bands' shifts are those of the electrostatic potential at the cations. A barrier is the distance from the Fermi level to the film's band edge, extrapolated to its outermost cations along the straight line of the electrostatic potential at its middle's atoms, whose slope is the field. In a polar (001) fluorite that line is fitted with a tail from each face, which falls to 31% a plane, so its field is the one that the middle would have without the faces' distortions. r²SCAN+rVV10's edges are those of a crystal that repeats the film's middle, on a Γ-centred mesh and without spin–orbit coupling. A layer's offset is null where it lacks a fifth or more of the bulk's anions. The outermost layer has the O on both sides of the outermost cations.", "known_errors": "Against measurements of which electrode takes more oxygen from Hf₀.₅Zr₀.₅O₂, three of four pairs are in the right order, which just misses our mark. TiN rightly comes before RuO₂, Mo and Pt, but W wrongly comes after Pt, by 0.3 eV (9%). Faces of nearly the same energy can have very different barriers, and the search can miss a lower one. Between HfO₂, Hf₀.₅Zr₀.₅O₂ and ZrO₂ on one electrode, beyond the usual shift between those films, 30% of the barriers differed by over 0.25 eV (14% of their mean), and the worst by 2.5 eV, which can reverse the change on switching. So such a difference may come from the face that was found, and not from the film or electrode.", "numerical_checks": "The relaxation took 4 DFT points, and left a largest force of 0.023 eV/Å. A single point with spin ended with no moment over 0.05 µB.", "the_film's_bulk": {"lattice": "stress-free", "atoms_in_its_cell": 12, "that_cell's_r²SCAN+rVV10_edges_A": [5.245, 5.035, 5.057], "angles_deg": [90.0, 90.0, 90.0], "gaps_eV": {"r²SCAN+rVV10": 4.59, "PBEsol": 4.03, "LDA": 3.97, "RPBE": 4.14, "TASK": 5.33, "HSE06": 5.75}, "the_polar_phase's_r²SCAN+rVV10_polarisation_across_the_film_uC_per_cm2": 54.7, "its_PBEsol_optical_permittivity": 5.22}, "the_electrodes": {"crystal": "bcc Ta", "face": "Ta(110)", "r²SCAN+rVV10_bulk_a_b_c_A": [3.295, 3.295, 3.295], "principal_strains_to_fit_the_film_percent": [-2.2, -4.0], "atomic_planes": 5, "atoms_in_its_first_plane": {"Ta": 11}}, "energy_to_make_it_eV": {"r²SCAN+rVV10": 0.88, "PBEsol": 0.89, "LDA": 0.83, "RPBE": 1.13, "the_methods_agree_in_sign": "yes", "PBEsol_on_a_finer_k-mesh": 0.83}, "without_the_defect": {"outcome": "It stays polar, with 108% of the bulk's polarisation across its middle.", "r²SCAN+rVV10_barriers_at_the_bottom_and_top_eV": {"for_electrons": [1.13, 1.72], "for_holes": [3.49, 2.9]}, "r²SCAN+rVV10_upward_field_MV_per_cm": 3.3}, "r²SCAN+rVV10_surroundings": {"the_emptied_site": {"height_above_the_bottom_cation_plane_A": -1.41, "its_nearest_atoms_before_A": "Ta 2.18; Zr 2.21; Ta 2.23; Ta 2.29; Hf 2.33; O 2.62", "and_after_A": "Ta 2.10; Ta 2.13; Ta 2.22; Zr 2.32; Hf 2.33; O 2.52; O 2.55; O 2.61"}, "the_moved_or_added_atom": {"height_above_the_bottom_cation_plane_A": -3.85, "its_nearest_atoms_A": "Ta 2.08; Ta 2.10; Ta 2.19; Ta 2.19; Ta 2.25; Ta 2.27", "Bader_charge_e": -1.4, "depth_past_the_electrode's_first_plane_of_metal_A": 1.07}, "electrons_that_the_electrode's_own_atoms_gain_at_the_bottom_and_top_by_Bader": [-0.52, -0.06], "cation_planes_from_the_bottom": {"height_A": [0.0, 2.53, 5.06, 7.58, 10.1, 12.62, 15.13, 17.61], "cations'_offset_above_their_layer's_anions_A": [null, 0.33, 0.32, 0.32, 0.32, 0.33, 0.33, null], "that_offset_in_the_bulk_A": [0.29, 0.29, 0.29, 0.29, 0.29, 0.29, 0.29, 0.29], "states_at_the_Fermi_level_per_eV_and_cation": [0.16, 0.0098, 0.00072, 6.8e-05, 8.8e-05, 0.0011, 0.013, 0.22], "cations'_mean_Bader_charge_e": [2.3, 2.66, 2.67, 2.67, 2.67, 2.67, 2.66, 2.21], "that_offset_without_the_defect_A": [null, 0.3, 0.31, 0.31, 0.31, 0.32, 0.32, null], "the_defect's_shift_of_the_bands_against_the_Fermi_level_eV": [0.14, -0.16, -0.14, -0.09, -0.07, -0.05, -0.03, 0.01]}}, "r²SCAN+rVV10_structure": {"formula": "O96Hf24Zr24Ta55", "cell_A": [[5.245, 0.0, 0.0], [0.005, 15.105, 0.0], [0.489, 0.584, 32.717]], "only_these_atoms_are_printed": "those within 4.5 Å of the defect", "the_emptied_site_x_y_z_A": [1.33, 8.88, -1.41], "atoms_x_y_z_A": "Ta 3.13 8.58 -7.66; Ta 0.22 9.97 -7.65; Ta 0.73 7.21 -7.60; Ta 1.72 9.41 -5.41; Ta 4.05 10.64 -5.22; Ta 4.99 5.14 -5.20; Ta 1.12 12.04 -5.17; Ta 4.54 7.89 -5.17; Ta 2.09 6.57 -5.12; O 1.13 8.15 -3.85; Ta 1.28 4.49 -2.91; Ta 0.16 9.86 -2.90; Ta 3.58 5.86 -2.81; Ta 3.02 8.50 -2.80; Ta 2.52 11.22 -2.78; Ta 4.89 12.59 -2.68; Ta 0.58 7.06 -2.16; Hf 5.01 4.88 -0.18; O 0.82 6.69 -0.10; Zr 2.68 7.62 -0.01; Hf 5.19 10.12 0.00; Zr 2.57 12.70 0.00; O 3.50 11.05 0.71; O 3.59 6.02 0.80; O 0.89 11.69 0.81; O 1.46 9.01 1.11; O 4.15 8.68 1.13; Zr 2.80 10.08 2.46; Hf 0.15 7.76 2.51"}, "run_times": ["r²SCAN+rVV10 relaxation of the film's bulk crystal in VASP (12 atoms): 974 s on 32 vCPUs (AMD EPYC).", "r²SCAN+rVV10, PBEsol, LDA, RPBE, TASK band edges of the film's bulk crystal in VASP (12 atoms): 110 s on 32 vCPUs (AMD EPYC).", "HSE06 band edges of the film's bulk crystal in VASP (12 atoms): 2,856 s on 32 vCPUs (AMD EPYC).", "r²SCAN+rVV10 Berry phases and PBEsol optical permittivity of the film's bulk crystal in VASP (12 atoms): 1,084 s on 32 vCPUs (AMD EPYC).", "r²SCAN+rVV10 relaxation of an electrode's bulk crystal in VASP (2 atoms): 173 s on 16 vCPUs (AMD EPYC).", "search for an interface's structure with the learned potential PET-MAD, 2 runs (127 atoms): 777 to 1,063 s each on 32 vCPUs (AMD EPYC).", "first relaxation of a capacitor with the learned potential PET-MAD, 8 runs (163 to 199 atoms): 15 to 29 s each on 8 vCPUs (AMD EPYC, Intel Xeon).", "r²SCAN+rVV10 relaxation of a capacitor in VASP, with steps from PET-MAD, 10 runs (163 to 199 atoms): 2,049 to 6,761 s each on 32 vCPUs (AMD EPYC, Intel Xeon).", "search for a defect's site with the learned potential PET-MAD (199 atoms): 234 s on 32 vCPUs (AMD EPYC).", "r²SCAN+rVV10 single point of a capacitor in VASP, with Bader charges by critic2, 2 runs (199 atoms): 1,831 to 2,012 s each on 32 vCPUs (AMD EPYC, Intel Xeon).", "PBEsol, LDA, RPBE single points of a capacitor in VASP, 2 runs (199 atoms): 1,598 to 2,144 s each on 32 vCPUs (Intel Xeon).", "PBEsol single point of a capacitor in VASP, 2 runs (199 atoms): 2,085 to 3,474 s each on 32 vCPUs (AMD EPYC, Intel Xeon).", "r²SCAN+rVV10 single point of a capacitor with spin in VASP, 2 runs (199 atoms): 4,212 to 4,924 s each on 32 vCPUs (AMD EPYC, Intel Xeon).", "TASK single point of a capacitor in VASP (199 atoms): 1,409 s on 32 vCPUs (AMD EPYC).", "r²SCAN+rVV10 band edges and Berry phase of a crystal that repeats the film's middle in VASP (12 atoms): 88 s on 32 vCPUs (AMD EPYC)."]}